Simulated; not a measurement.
{"series": "Adsorption of the compounds MH4 on fluorinated β-Ga₂O₃(010), with 2.9 terminal F and 8.7 bridging F per nm²", "what_changes": "the central atom M", "about": "These values are gathered from the members' own records, and the series may have further members that aren't given here. A pair of members is compared in the methods that have both. The methods disagree on it if two put it in opposite orders, each by more than any stated margin, and it's otherwise too close to tell if one is within that margin. Signs are counted likewise. A percentage is null where the mean size is within the margin. Agreement between methods doesn't show that they're right.", "quantities": [{"quantity": "adsorption energy, in eV", "methods_and_checks": ["Plane-wave PAW DFT, with one adsorbate in a periodic slab's cell. A learned potential proposed the poses, r²SCAN+rVV10 relaxed the best, and the other functionals took its lowest structure, which they relaxed again on metals and left as it was elsewhere, so another form may be lower in them. Each value is for the lowest structure found in which the adsorbate stays whole, counted from the clean slab and the free adsorbate, and is negative for binding. A member that reacted in every start, or in effect in its lowest structure, is missing. Reactions weren't searched for and no barrier was calculated, so a member with no remark on a lower product may be only metastable too. Members can also differ in their cell, as each one's coverage shows, and unlike surfaces in their slab's thickness and in how fully they're ended."], "members": [{"member": "CH4", "note": "0.7 per nm²; no bond to the surface; counted from a metastable form of the clean slab; its class is unchecked against measurements", "r²SCAN+rVV10": -0.28, "rev-vdW-DF2": -0.19, "RPBE-D3": -0.17, "HSE06-D3": -0.22, "ωB97M-V": -0.27}, {"member": "SiH4", "note": "0.7 per nm²; H bonded to the surface's Ga at 1.82 Å; counted from a metastable form of the clean slab; its class is unchecked against measurements", "r²SCAN+rVV10": -0.64, "rev-vdW-DF2": -0.53, "RPBE-D3": -0.43, "HSE06-D3": -0.62, "ωB97M-V": -0.59}, {"member": "GeH4", "note": "0.7 per nm²; H bonded to the surface's Ga at 1.80 Å; counted from a metastable form of the clean slab; its class is unchecked against measurements", "r²SCAN+rVV10": -0.66, "rev-vdW-DF2": -0.56, "RPBE-D3": -0.48, "HSE06-D3": -0.65, "ωB97M-V": -0.6}], "agreement": {"margin": 0.05, "all methods": {"on_each_member's_sign": {"agree": 3, "disagree": 0}, "on_each_pair's_order": {"agree": 2, "disagree": 0, "too_close_to_tell": 1}}, "rev-vdW-DF2 against r²SCAN+rVV10": {"on_each_member's_sign": {"agree": 3, "disagree": 0}, "on_each_pair's_order": {"agree": 2, "disagree": 0, "too_close_to_tell": 1}, "mean_difference": 0.1, "mean_absolute_difference_as_percent_of_the_mean_size": 19.0, "mean_absolute_difference_in_changes_between_members_as_percent_of_their_mean_size": 5.3}, "RPBE-D3 against r²SCAN+rVV10": {"on_each_member's_sign": {"agree": 3, "disagree": 0}, "on_each_pair's_order": {"agree": 2, "disagree": 0, "too_close_to_tell": 1}, "mean_difference": 0.167, "mean_absolute_difference_as_percent_of_the_mean_size": 31.6, "mean_absolute_difference_in_changes_between_members_as_percent_of_their_mean_size": 26.3}, "HSE06-D3 against r²SCAN+rVV10": {"on_each_member's_sign": {"agree": 3, "disagree": 0}, "on_each_pair's_order": {"agree": 2, "disagree": 0, "too_close_to_tell": 1}, "mean_difference": 0.03, "mean_absolute_difference_as_percent_of_the_mean_size": 5.7, "mean_absolute_difference_in_changes_between_members_as_percent_of_their_mean_size": 13.2}, "ωB97M-V against r²SCAN+rVV10": {"on_each_member's_sign": {"agree": 3, "disagree": 0}, "on_each_pair's_order": {"agree": 2, "disagree": 0, "too_close_to_tell": 1}, "mean_difference": 0.04, "mean_absolute_difference_as_percent_of_the_mean_size": 7.6, "mean_absolute_difference_in_changes_between_members_as_percent_of_their_mean_size": 13.2}}}]}